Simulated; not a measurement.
{"property": "how strain changes a point defect's energies", "host": "zinc-blende ZnS", "formula": "ZnS", "defect": "Na on a site of Zn paired with an interstitial H", "symbol": "Na_Zn–H_i", "method": "Plane-wave PAW DFT, in a supercell of 256 sites with one k-point away from Γ, Gaussian smearing of 0.01 eV and no symmetry, at 0 K and without vibrations, dispersion or spin–orbit coupling. Each charge starts from its own lowest site, structure and spin, which a search of many sites, rebonded shapes and random moves had found in r²SCAN and HSE06, without strain and with an older build. HSE06 relaxed the atoms to 0.005 eV/Å without strain, and to 0.01 at each strain of the series. DD-r²SCAN and r²SCAN each moved the atoms again, without strain. Each method has its own lattice and elastic constants, and its cutoff's middle is 510 eV in HSE06, 570 eV in DD-r²SCAN and 570 eV in r²SCAN. DD-r²SCAN is a dielectric-dependent global hybrid on r²SCAN, whose 18.4% of exact exchange is the inverse of r²SCAN's optical permittivity. G₀W₀ gives only the slope of the host's gap, on r²SCAN's orbitals and lattice and among 6×6×6 k-points. Each relaxed cell was searched for lower electronic states. A strained one starts from the unstrained structure and magnetic order, so another form may come lower under strain. Dipoles come from the stress less the perfect supercell's, averaged over the defect's own symmetry. Charged formation energies have Kumagai and Oba's correction, with r²SCAN's static permittivity and its slope in the strain. Their dipoles take the band edge's own slope, in place of the program's estimated offset.", "known_error": "Against measurements, and as a share of their mean size, HSE06 missed the volumes of 12 dopants in Si, Ge, GaAs and diamond by 20% on average, the pressure shifts of 16 levels in Si, Ge, GaAs and InP by 19%, and the traceless dipoles of 6 defects in Si and diamond by 26%, with every clear sign right. Most of those levels' shifts are largely the band's own. No other host was checked, and so no oxide or nitride.", "definitions": "Strain and stress are positive in tension. The conventional cell's a lies along x and its b in the plane of x and y, and tensors are listed as xx, yy, zz, yz, xz and xy. The elastic dipole is minus the formation energy's slope in the strain, with the atoms' chemical potentials fixed. The relaxation volume is that energy's slope in the pressure, where 1 Å³ is 6.24 meV/GPa. It's the crystal's change of volume at a fixed number of sites. An atom's listed neighbours are only its nearest, and may leave out bonds that are over about a tenth longer. A charged defect's values depend on where its electrons go, and have the Fermi level tied to the valence band's top unless they name the conduction band. Where a strain splits either edge, dipoles and slopes take its mean, while the series takes the highest valence state and the lowest conduction one. Under biaxial strain the crystal is a film on the named plane with a free face, and under uniaxial stress a bar along the named direction with free sides, both by linear elasticity. Slopes are for the printed orientation under each equivalent plane or direction. The series takes at each sign the one that lowers the energy most, as if the defect could turn. Each charge is oriented and turned by itself, so the difference of two charges' printed slopes needn't be a level's.", "notes": ["At the charge -2: In the search this pair lay above its separated parts at every Fermi level, so it isn't bound, and would last only while they can't move."], "host_crystal": {"space_group": "F-43m", "a_b_c_Å": {"HSE06": [5.425, 5.425, 5.425], "DD-r²SCAN": [5.393, 5.393, 5.393], "r²SCAN": [5.39, 5.39, 5.39]}, "volume_per_atom_Å3": {"HSE06": 19.96, "DD-r²SCAN": 19.61, "r²SCAN": 19.58}, "bulk_modulus_GPa": {"HSE06": 75, "DD-r²SCAN": 80, "r²SCAN": 79}, "elastic_constants_in_HSE06_GPa": {"C11": 103, "C12": 61, "C44": 48}, "band_gap_eV": {"HSE06": 3.28, "DD-r²SCAN": 3.93, "r²SCAN": 2.71}, "gap_under_pressure_meV_per_GPa": {"HSE06": 63.2, "DD-r²SCAN": 61.7, "r²SCAN": 58.5, "G₀W₀": 63.8}, "dipole_to_add_per_unit_charge_for_the_conduction_band_in_HSE06_eV": [4.7, 4.7, 4.7, 0.0, 0.0, 0.0]}, "states": [{"charge": 0, "net_spin_μB": 0, "structure_in_HSE06": {"point_group_within_0.04_Å": "3m", "in_words": "One Na lies between the sites, with 3 S at 2.53 Å, 1 H at 2.70 Å and 3 Zn at 2.92 Å. One H lies between the sites, with 1 S at 1.34 Å. A site of Zn, which in the perfect crystal has 4 neighbours at a mean 2.35 Å, is empty, with 4 S at 2.57 to 2.58 Å from its middle.", "nearest_atoms_Å": ["Na 0.80 0.80 -0.80", "H -0.76 -0.76 0.76", "S -1.53 -1.53 1.53", "S 1.42 1.42 1.57", "S 1.42 -1.57 -1.42", "S -1.57 1.42 -1.42", "Zn -0.18 2.74 -2.74", "Zn 2.74 2.74 0.18", "Zn 2.74 -0.18 -2.74"]}, "Bader_charges_and_volumes_in_HSE06": "Na +0.83 e and 8.3 Å³; H +0.03 e and 6.7 Å³; the perfect host's S -0.98 e and 26.7 Å³; the perfect host's Zn +0.98 e and 13.2 Å³", "elastic_dipole_eV": {"HSE06": [7.8, 7.8, 7.8, 1.8, 1.8, -1.8], "DD-r²SCAN": [7.7, 7.7, 7.7, 2.0, 2.0, -2.0], "r²SCAN": [7.6, 7.6, 7.6, 2.0, 2.0, -2.0]}, "relaxation_volume_Å3": {"HSE06": 16.7, "DD-r²SCAN": 15.3, "r²SCAN": 15.4}, "slopes_of_the_formation_energy": {"meV_per_%_of_biaxial_strain": {"(0 0 1), (0 1 0), (1 0 0)": {"HSE06": -64, "DD-r²SCAN": -61, "r²SCAN": -61}}, "meV_per_%_of_strain_under_uniaxial_stress": {"[1 1 0], [1 0 -1], [0 1 -1]": {"HSE06": -15, "DD-r²SCAN": -12, "r²SCAN": -12}, "[1 -1 0], [0 1 1], [1 0 1]": {"HSE06": -51, "DD-r²SCAN": -51, "r²SCAN": -51}}}}, {"charge": -2, "net_spin_μB": 0, "structure_in_HSE06": {"point_group_within_0.04_Å": "m", "in_words": "One H lies between the sites, with 2 Zn at 1.77 Å and 1 Na at 2.25 Å. One Na has 1 H at 2.25 Å and 4 S at 2.60 to 2.62 Å, and lies on a site of Zn, which in the perfect crystal has 4 neighbours at a mean 2.35 Å. The host's other largest moves are Zn by 0.54 Å, Zn by 0.54 Å, S by 0.31 Å and S by 0.31 Å.", "nearest_atoms_Å": ["H 0.64 0.64 -0.67", "Na -0.64 -0.64 0.67", "Zn -0.40 1.69 -1.64", "Zn 1.69 -0.40 -1.64", "S -2.31 0.79 -0.72", "S 0.81 0.81 2.28", "S 0.79 -2.31 -0.72", "S -2.14 -2.14 2.21"]}, "Bader_charges_and_volumes_in_HSE06": "H -0.52 e and 7.2 Å³; Na +0.83 e and 8.6 Å³", "elastic_dipole_eV": {"HSE06": [7.9, 7.9, 8.0, 0.7, 0.7, 0.6], "DD-r²SCAN": [8.0, 8.0, 8.1, 0.7, 0.7, 0.7], "r²SCAN": [7.8, 7.8, 7.8, 0.8, 0.8, 0.7]}, "relaxation_volume_Å3": {"HSE06": 16.9, "DD-r²SCAN": 16.1, "r²SCAN": 15.9}, "relaxation_volume_with_the_Fermi_level_at_the_conduction_band_Å3": {"HSE06": -3.3, "DD-r²SCAN": -3.7, "r²SCAN": -2.9}, "slopes_of_the_formation_energy": {"meV_per_%_of_biaxial_strain": {"(0 0 1)": {"HSE06": -64, "DD-r²SCAN": -63, "r²SCAN": -62}, "(0 1 0), (1 0 0)": {"HSE06": -66, "DD-r²SCAN": -65, "r²SCAN": -63}}, "meV_per_%_of_strain_under_uniaxial_stress": {"[1 1 0]": {"HSE06": -39, "DD-r²SCAN": -39, "r²SCAN": -39}, "[1 -1 0], [1 0 -1], [0 1 -1]": {"HSE06": -26, "DD-r²SCAN": -26, "r²SCAN": -25}, "[0 1 1], [1 0 1]": {"HSE06": -40, "DD-r²SCAN": -40, "r²SCAN": -40}}}}], "levels": [{"transition": "(0/-2)", "above_the_valence_band_eV": {"HSE06": 2.83, "DD-r²SCAN": 3.02, "r²SCAN": 2.28}, "growth_of_its_distance_from_the_valence_band_meV_per_GPa": {"HSE06": 1, "DD-r²SCAN": 2, "r²SCAN": 1}, "growth_of_its_distance_from_the_conduction_band_meV_per_GPa": {"HSE06": 62, "DD-r²SCAN": 59, "r²SCAN": 57}}], "agreement_of_the_methods": "Each of the defect's volumes and slopes has 3 methods. Of the 12 that aren't close to zero, they agree on every sign, and their range is a median 5% of the largest size. They agree on the order of the charges' volumes.", "series_in_HSE06": {"hydrostatic_pressure": {"volume_change_%": [-1.5, 0.0, 1.5], "pressure_GPa": [1.16, 0.0, -1.09], "band_gap_eV": [3.356, 3.285, 3.214], "charge_0": {"change_in_formation_energy_meV": [115, 0, -120], "mean_distance_from_Na_to_its_3_nearest_S_Å": [2.523, 2.531, 2.538], "mean_distance_from_H_to_its_1_nearest_S_Å": [1.344, 1.343, 1.342]}, "charge_-2": {"change_in_formation_energy_meV": [116, 0, -121], "mean_distance_from_H_to_its_2_nearest_Zn_Å": [1.77, 1.767, 1.763], "mean_distance_from_Na_to_its_1_nearest_H_Å": [2.232, 2.248, 2.266]}, "(0/-2)_above_the_valence_band_eV": [2.835, 2.835, 2.834]}, "biaxial_strain_on_(0 0 1)_unless_another_is_named": {"strain_%": [-2.0, -1.0, 0.0, 1.0, 2.0], "stress_GPa": [-1.97, -0.95, 0.0, 0.9, 1.75], "volume_change_per_unit_strain": 0.82, "band_gap_eV": [3.301, 3.295, 3.285, 3.195, 3.109], "rise_of_the_valence_top_beyond_its_mean_slope_meV": [58, 27, 0, 50, 95], "what_spin–orbit_coupling_would_add_to_that_rise_meV": [-1, 0, 0, -14, -19], "charge_0": {"change_in_formation_energy_meV": [112, 60, 0, -69, -145], "mean_distance_from_Na_to_its_3_nearest_S_Å": [2.521, 2.526, 2.531, 2.536, 2.542], "mean_distance_from_H_to_its_1_nearest_S_Å": [1.344, 1.343, 1.343, 1.342, 1.342]}, "charge_-2": {"plane": ["(0 0 1)", "(0 0 1)", null, "(0 1 0)", "(0 1 0)"], "change_in_formation_energy_meV": [6, 8, 0, -166, -326], "mean_distance_from_H_to_its_2_nearest_Zn_Å": [1.765, 1.766, 1.767, 1.764, 1.761], "mean_distance_from_Na_to_its_1_nearest_H_Å": [2.24, 2.246, 2.248, 2.26, 2.269]}, "(0/-2)_above_the_valence_band_eV": [2.782, 2.808, 2.835, 2.786, 2.744]}, "uniaxial_stress_along_[1 1 0]_unless_another_is_named": {"strain_%": [-1.0, 0.0, 1.0], "stress_GPa": [-0.96, 0.0, 0.92], "volume_change_per_unit_strain": 0.42, "band_gap_eV": [3.261, 3.285, 3.238], "rise_of_the_valence_top_beyond_its_mean_slope_meV": [42, 0, 25], "what_spin–orbit_coupling_would_add_to_that_rise_meV": [-13, 0, -5], "charge_0": {"direction": ["[1 1 0]", null, "[1 -1 0]"], "change_in_formation_energy_meV": [12, 0, -53], "mean_distance_from_Na_to_its_3_nearest_S_Å": [2.532, 2.531, 2.538], "mean_distance_from_H_to_its_1_nearest_S_Å": [1.343, 1.343, 1.342]}, "charge_-2": {"direction": ["[1 -1 0]", null, "[0 1 1]"], "change_in_formation_energy_meV": [-60, 0, -93], "mean_distance_from_H_to_its_2_nearest_Zn_Å": [1.762, 1.767, 1.763], "mean_distance_from_Na_to_its_1_nearest_H_Å": [2.261, 2.248, 2.244]}, "(0/-2)_above_the_valence_band_eV": [2.799, 2.835, 2.814]}}, "run_times": ["HSE06 relaxation and search for lower states of the perfect supercell, in the DFT code (256 atoms): 72 s on one H200.", "HSE06 relaxation and search for lower states, in the DFT code, 2 runs (257 atoms): 84 to 89 s each on one H100.", "HSE06 relaxations and searches for lower states under strain of the perfect supercell, in the DFT code, 6 runs (256 atoms): 132 to 258 s each on one H200.", "HSE06 relaxations and searches for lower states under strain, in the DFT code, 2 runs (257 atoms): 609 to 617 s each on one H100.", "DD-r²SCAN relaxation and search for lower states of the perfect supercell, in the DFT code (256 atoms): 98 s on one H200.", "DD-r²SCAN relaxation and search for lower states, in the DFT code, 2 runs (257 atoms): 115 to 119 s each on one H100.", "r²SCAN relaxation and search for lower states of the perfect supercell, in the DFT code (256 atoms): 295 s on 32 vCPUs (AMD EPYC).", "r²SCAN relaxation and search for lower states, in the DFT code, 2 runs (257 atoms): 364 to 444 s each on 32 vCPUs (AMD EPYC 9755)."]}